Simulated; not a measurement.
{"film": "amorphous In–Ga–Zn oxide (In:Ga:Zn = 2:1:3)", "defect": "an added N₂ molecule", "series": "N₂ molecules in amorphous In–Ga–Zn oxide (In:Ga:Zn = 2:1:3), from site to site", "method": "Plane-wave PAW DFT in our DFT code, at the one k-point (¼, ¼, ¼) and at the film's own fixed lattice. r²SCAN found the structures, with the middle of a smooth cutoff at 330 eV in the searches and then at 540 eV. HSE06, DD-PBE0 and HISS are single points at those structures, at 510 eV. DD-PBE0 has 1/ε∞ = 0.26 of exact exchange, by the film's calculated ε∞, and HISS is a double range-separated hybrid. An even number of electrons was relaxed without spin, and then tested for a lower magnetic state in r²SCAN, but not in the hybrids. \"HSE06, relaxed\" is no single point, but has each structure converged again in HSE06. At each charge DFT relaxed starting structures about the site. Where a first round of those gave a form of the wanted sort, with an even number of electrons, a learned potential proposed more. The lowest form of that sort was taken, which needn't be the lowest in the cell. Where hops were searched, it then settled, step by step, into any lower minimum that it reaches with its charge kept, either over less than 0.2 eV or, if that minimum is no hop away, by a way no higher than its lowest hop. The film wasn't annealed about it. Only whole, neutral N₂ was searched. The first starts lay within about 3.5 Å of the chosen O, and were followed wherever they relaxed to. No dispersion correction was added, which would lower a molecule's energy in the film. Its turning and rattling are treated as harmonic vibrations, which is crude in a wide void. A hop moves the defect by over 1.5 Å, or changes which anions are bonded to each other. It keeps its charge all the way, and in r²SCAN has a barrier back of at least 0.15 eV. Ways on which the charge leaves for a band weren't aimed at, and don't count. A hop may only cross the void that it's in, and leaving that can take several times as much, so the lowest doesn't show how mobile it is. It starts beside its cell's widest void, so the barriers to leaving that are probably higher than those between narrower places. A hop's barrier is r²SCAN's highest saddle over the start, with no zero-point energy or correction for images. Where it has several, those within 0.1 eV of that one were tested too, and some lower ones, as where its prefactor is large. Its rate adds the waiting time over any of them that lengthens the wait by a quarter or more in some method. An untested one may still be the slowest. A rate is along that one way, and counts no time in any minimum but the start. A hop's end may fall further. A single hop may be undone, so these aren't the activation energies of diffusion. Climbing-image nudged elastic bands (NEBs) ran towards the likeliest neighbouring minima. A saddle was sought at each hump, and any that converged was relaxed down both sides, until saddles, or NEBs with no hump, joined the two ends, or a few rounds had run. The lowest hops found are given, with each sort of end in turn. Rates are from harmonic transition-state theory with quantum modes and no thermal expansion, times Skodje and Truhlar's tunnelling factor for a parabolic barrier. A prefactor is one saddle's rate divided by exp(−barrier/kT), so it includes the zero-point energy, which the barrier leaves out. Every method's rate has r²SCAN's prefactor, in which any other mode within 15 cm⁻¹ of zero counts as 15. The modes are the whole cell's, at the lower cutoff. Structures and charges are r²SCAN's. A way that was still unjoined after a few rounds of NEBs was dropped, unless those put it under every joined hop, in which case more were run. In, Ga and Zn count as bonded to O, F or N within 2.65, 2.35 and 2.5 Å, and to Cl within 0.35 more. Two anions are bonded within 2.1 Å, or 2.3 with Cl. A metal's count of O leaves out an added O₂. Its bond to O is broken or made if it passes that length by 0.15 Å on both sides.", "film's_making": "The film is modelled by 7 cubic, periodic and stoichiometric cells of 162 atoms, with no surface and no hydrogen of their own. A learned potential cooled each from a melt, at 10 K/ps from 1,900 to 700 K, at no pressure. 3 more of this film's cells were dropped for beginning to crystallise. r²SCAN relaxed the cells to zero pressure, though a cube keeps a shear stress of about 1 GPa, and aged them: it put a vacancy (neutral, and +2) or a proton at each O, or a hydride beside each metal atom, relaxed, undid that and relaxed again, and kept any form that was over 0.04 eV lower with no O–O or metal–metal bond. A wider search can still find lower ones. A sputtered or ALD film isn't made so, and its structure may differ.", "known_errors": "At 14 sites of seven such defects in two compositions, r²SCAN's search was repeated with about twice the starts and paths. Two, of F and Cl in an O's place, found lower starts and hadn't ended. Of the others' 14 lowest barriers, eight stayed within 0.05 eV, and six fell, by 3 to 23%, so a lower hop is often missed. Converged again in cells four times as large, in r²SCAN at the lower cutoff, 13 barriers moved by 0.06 eV (root mean square; 4% of their mean), and one of them by about 20%. Another, which moves 26 atoms, didn't converge there. At the same structures, 94 r²SCAN barriers, none of them O₂'s, differed in VASP by 0.05 eV (root mean square; 4% of their mean), and the oxide ion's by 9%. Against the RPA at the same structures, 131 barriers of F, Cl, N₂ and the oxide ion differed by 8% in r²SCAN, 4% in HSE06, 5% in DD-PBE0 and 14% in HISS (root mean squares, over their mean of 1.3 eV). These defects' prefactors weren't tested, and nor was the harmonic approximation.", "lab_check": "We know of no measured barrier or rate that is surely this defect's, so these values are unchecked.", "cell": {"atoms": "In24 Ga12 Zn36 O90", "side_Å": 12.56, "film's_density_g/cm³": 6.06}, "site": "cell 6, site 131, an O that was chosen beside its cell's widest void", "charges": [{"charge": "0", "start": {"it_is": "an N₂ molecule", "bonds": ["N–N at 1.099 Å"], "its_anions": [{"atom": "N", "its_metals_(and_how_many_O_each_has)": "In at 2.60 Å (4 O)", "Bader_charge_e": -0.12}, {"atom": "N", "its_metals_(and_how_many_O_each_has)": "Zn at 2.42 Å (4 O)", "Bader_charge_e": -0.05}]}, "search": "12 relaxations at neighbouring places, 15 NEBs and 13 saddles, some of which may be the same", "hops": [{"hop": "N₂ moves to another place", "its_move_Å": 2.51, "saddles_on_the_way": 2, "film's_change": {"furthest_move": "N by 2.76 Å", "move_over_0.5_Å": "2 N, 5 O and 2 Zn", "bonds_broken": "1 In–O, 1 Ga–O and 3 Zn–O", "bonds_made": "2 In–O and 2 Zn–O"}, "saddle": {"its_unstable_mode_moves_most": "O", "bonds": ["O–N at 2.086 Å", "N–N at 1.112 Å"], "its_anions": [{"atom": "O", "its_metals_(and_how_many_O_each_has)": "Ga at 1.77 Å (4 O), Zn at 1.91 Å (4 O)", "Bader_charge_e": -1.24}, {"atom": "N", "its_metals_(and_how_many_O_each_has)": "Zn at 2.29 Å (4 O)", "Bader_charge_e": -0.06}, {"atom": "N", "its_metals_(and_how_many_O_each_has)": "In at 2.48 Å (4 O)", "Bader_charge_e": -0.17}], "moving_O's_metals": "Ga at 1.77 Å (4 O), Zn at 1.91 Å (4 O)", "atoms_within_3.5_Å_of_the_moving_O_xyz": "O 0.00 0.00 0.00; Ga -1.01 -0.01 -1.46; Zn 0.86 -0.45 1.65; N 1.46 1.40 -0.52; N 2.41 0.82 -0.54; O -0.86 -1.20 2.25; O -0.19 -1.42 -2.34; O -2.64 -0.40 -0.70; In 1.87 -1.73 -1.13; O 2.05 -1.77 0.98; Zn -2.24 -1.96 0.74; O -1.16 1.60 -2.39; O 1.92 1.00 2.38; In -1.59 0.59 2.78; Zn 0.09 2.96 -1.47", "imaginary_wavenumber_cm⁻¹": 152}, "end": {"it_is": "an N₂ molecule", "bonds": ["N–N at 1.104 Å"], "its_anions": [{"atom": "N", "its_metals_(and_how_many_O_each_has)": "Zn at 2.30 Å (4 O)", "Bader_charge_e": -0.08}, {"atom": "N", "its_metals_(and_how_many_O_each_has)": "none", "Bader_charge_e": -0.1}]}, "end_over_the_start_eV": {"r²SCAN": 0.51, "HSE06": 0.5, "DD-PBE0": 0.49, "HISS": 0.43, "HSE06, relaxed": 0.51}, "barrier_eV": {"r²SCAN": 1.16, "HSE06": 1.15, "DD-PBE0": 1.15, "HISS": 1.08, "HSE06, relaxed": 1.15}, "barrier's_range_across_methods": {"eV": 0.08, "percent_of_their_mean": 7}, "zero-point_change_eV": 0.02, "rates": {"100 °C": {"prefactor_THz": 3.1, "log10_of_the_rate_per_second": {"r²SCAN": -3.1, "HSE06": -3.1, "DD-PBE0": -3.0, "HISS": -2.0, "HSE06, relaxed": -3.1}, "range_in_decades": 1.1}, "250 °C": {"prefactor_THz": 3.5, "log10_of_the_rate_per_second": {"r²SCAN": 1.4, "HSE06": 1.4, "DD-PBE0": 1.5, "HISS": 2.2, "HSE06, relaxed": 1.5}, "range_in_decades": 0.8}, "400 °C": {"prefactor_THz": 3.7, "log10_of_the_rate_per_second": {"r²SCAN": 3.9, "HSE06": 3.9, "DD-PBE0": 4.0, "HISS": 4.5, "HSE06, relaxed": 4.0}, "range_in_decades": 0.6}}}], "barriers_of_the_other_hops_that_were_found,_in_r²SCAN_at_the_lower_cutoff_eV": [1.61, 2.12]}], "note_on_the_runs": "A run of rough relaxations has up to four, with the time of all and the steps of the longest.", "run_times": ["rough r²SCAN relaxations of a search, in our DFT code, 3 runs (164 atoms): 457 to 1,283 s each on 4 vCPUs (AMD EPYC, Intel Xeon).", "rough r²SCAN bands, with their saddles and descents, in our DFT code, 15 runs (164 atoms): 446 to 6,542 s each on 4 vCPUs (AMD EPYC, AMD EPYC 9755).", "r²SCAN saddle search and single point, in our DFT code (164 atoms): 296 s on 8 vCPUs (AMD EPYC 9755).", "single points in HSE06, DD-PBE0, HISS, with the search for lower states, in our DFT code, 2 runs (164 atoms): 44 to 45 s each on one H100.", "HSE06 saddle search and single point, in our DFT code (164 atoms): 34 s on one H100.", "r²SCAN relaxation and single point, in our DFT code (164 atoms): 269 s on 8 vCPUs (AMD EPYC 9755).", "HSE06 relaxation and single point, in our DFT code (164 atoms): 34 s on one H100.", "the whole cell's rough r²SCAN force constants, by finite differences, in our DFT code, 2 runs (164 atoms): 208 to 225 s each on one H100."]}